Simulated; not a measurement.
{"formula": "FrAgPuSe3", "space_group": "Cmcm", "property": "orbital make-up of the electronic states", "method": {"name": "r²SCAN+rVV10, with Löwdin's projections of the states", "program": "our DFT code", "known_error": "In our tests on 61 crystals, our DFT code and VASP agreed within 0.05 eV on a centre and 1 point on a share nine times in ten, but another choice of orbitals often changes a share by 10 to 60% of itself, and typically moves a centre by 0.1 eV, or by 0.3 for an early metal's d and 0.7 for a metal's p."}, "notes": ["Our DFT code projects the states on free atoms' orbitals, made orthogonal by Löwdin's method, and our own script averages over energy, so counts and shares are approximate.", "A shell's centre is the mean energy of the middle 80% of its filled states, over all its element's atoms, and its marks are the means around their 10% and 90% points. Its count includes its share of the bonds, so a formally empty shell has one too.", "Energies are from the valence-band top, and states are counted down to −12 eV, or −17 for Pu 6d and Se 4p. A shell may have gaps between its marks, so its centre is a mean and needn't be a level. Weight in a distant band can pull a mark far out, and the centre too.", "In reality the 5f states of Pu are much changed by spin–orbit coupling and by correlation, which are left out, so their figures are only a rough guide.", "The shares of the highest filled and the lowest empty state are means over any states that are degenerate with them. Those within 0.3 eV can differ, since a flatter band nearby can outweigh that state.", "The rest of the states lies in shells that aren't named, such as most elements' outer s, or in no orbital, as between the atoms. Most metals' empty p shells aren't projected on, so their neighbours' counts and shares take in part of that weight.", "The d shell of Pu is wide enough to take in part of the neighbours' states, so its weight in the filled states can be too high.", "These states are calculated without spin–orbit coupling, which would split Se 4p.", "The remaining notes are on the crystal's structure and ground state.", "Nearly all the compounds of Fr from which the hull is built are copies of like elements' compounds, so a missing competing phase is likelier than usual.", "A partly filled 5f shell has several states in r²SCAN, and a calculation can end in one that is up to 0.1 eV per atom above the lowest, with another gap and another ranking of the magnetic orders.", "r²SCAN puts the filled 5f levels of plutonium too high and the empty ones too low, so the real gap may be much wider than r²SCAN's.", "r²SCAN+rVV10 can choose the wrong magnetic order, or give one to a crystal that really has none."], "caution": "The crystal's structure or ground state is in some doubt; see the notes after the results.", "structure": {"cell": {"a": 4.266, "b": 15.86, "c": 10.865}, "sites": [["Fr", "4c", 0, 0.2548, 0.25], ["Ag", "4c", 0, 0.5422, 0.25], ["Pu", "4a", 0, 0, 0], ["Se", "4c", 0, 0.943, 0.25], ["Se", "8f", 0, 0.3831, 0.5383]], "relaxed_in": "r²SCAN+rVV10", "starting_structure": "a guess, made by putting other elements into another crystal's structure, with its cell estimated from like compounds, by learned potentials and a fit to DFT's volumes"}, "values": {"filled_shells": {"Ag 4d": {"electrons_per_atom": 9.7, "centre_eV": -3.89, "lower_mark_eV": -4.5, "upper_mark_eV": -1.7}, "Pu 6d": {"electrons_per_atom": 2.4, "centre_eV": null, "lower_mark_eV": null, "upper_mark_eV": -1.3}, "Pu 5f": {"electrons_per_atom": 5.1, "centre_eV": -1.39, "lower_mark_eV": -2.2, "upper_mark_eV": -0.5}, "Se 4p": {"electrons_per_atom": 4.6, "centre_eV": -2.09, "lower_mark_eV": -4.2, "upper_mark_eV": -0.6}}, "shares_within_0.3_eV_of_the_valence_band_top_percent": {"Pu 5f": 61, "Se 4p": 30, "Ag 4d": 5, "Pu 6d": 2, "the rest": 2}, "shares_within_0.3_eV_of_the_conduction_band_bottom_percent": {"Pu 5f": 85, "Se 4p": 11, "Ag 4d": 1, "Pu 6d": 1, "the rest": 2}, "shares_of_the_highest_filled_state_percent": {"Pu 5f": 76, "Se 4p": 18, "Ag 4d": 4, "the rest": 1}, "shares_of_the_lowest_empty_state_percent": {"Pu 5f": 98, "the rest": 1}}, "ground_state": {"method": "r²SCAN+rVV10", "program": "our DFT code", "energy_above_hull_meV_per_atom": 0, "magnetic_order": "antiferromagnetic", "kind_of_order_is_decided_in_this_method": false}, "notes_on_the_results": {"notes": ["Part of Pu 6d lies far down, among the s bands, which pull its lower mark down to −12.4 eV, and can pull its centre too, which comes out at −4.16 eV, so neither is given as a value.", "The remaining notes are on the crystal's structure and ground state.", "The ground state's moments on plutonium are the spins alone, without the orbital moments that spin–orbit coupling brings. The real moments on plutonium, and their order, may be quite different, or they may vanish.", "The magnetic order is undecided, since the lowest states are too close to rank with confidence.", "The ground state's band edges weren't searched for again with spin–orbit coupling, so its gap with that may be too wide."]}, "run_times": {"this_property": ["Our DFT code, r²SCAN+rVV10 single point with density of states (24 atoms, 63 k-points, 260-point k-mesh for the density of states, spin-polarised): 4.1 min on 16 vCPUs (Intel Xeon)."]}}